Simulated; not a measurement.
{"material": "I4/mmm Ba₂SnO₄(001) on Fm-3m NiO(100)", "family": "junctions of semiconductors and insulators", "design": {"substrate": "NiO", "film": "Ba2SnO4", "fit": 1}, "method": "One abrupt interface between two stoichiometric slabs in vacuum, at 0 K, with the film strained to the substrate. Indices are on the axes of each space group's standard setting. Each crystal was relaxed beforehand in r²SCAN+rVV10 in VASP. The learned potential PET-MAD ranked its faces and endings, and with D3 chose the arrangement, and but for magnetic metals and some other magnets set the film's thinning and inner displacements and each slab's far face, which DFT holds as they are. r²SCAN+rVV10 in our DFT code (PAW, 480 eV, dipole correction) relaxed up to 6 Å on each side of the interface, and the same atoms of each slab alone, for up to three pairs of endings. The values are those of the pair with the highest work of separation less the cost of its two cuts, which is the potential's less what the bare slabs gain in DFT. Band edges are those of the unstrained bulk crystals in HSE06, plus any spin–orbit shift from r²SCAN in VASP, lined up by the atoms' potentials in each slab's middle, and followed to the interface along any field there.", "check_against_measurements": {"summary": "The valence offsets were compared with published measurements on 103 pairs, whatever face was measured, and the conduction offsets on 40, many of them derived from measured gaps. They were 0.91 and 0.93 eV off (root mean square). Half of the valence offsets were within 0.38 eV, but 19 missed by over 1 eV, and the worst by 3.9 eV. Sorted afterwards, those with a face that is said to be made neutral by a partly filled plane, or with a warning of a field, did no better than predicting no change, and those with a gap of over 6 eV were about 1.2 eV off. The work and the dipole are unchecked. About a fifth of the library was added after this comparison: most of its magnets, ordered alloys and semimetals, every crystal of over 24 atoms, and those with Pr, Nd or a noble gas.", "properties": {"valence offset": {"bar": "missed, with a mean error in a change of 0.92 eV, against a bar of 0.35 and 1.76 for predicting no change", "least_change_taken_as_resolved": "0.95 eV"}, "conduction offset": {"bar": "missed, with a mean error in a change of 0.70 eV, against a bar of 0.35 and 1.42 for predicting no change", "least_change_taken_as_resolved": "0.95 eV"}}}, "known_limit": "Our DFT code often warns that a k-mesh, which is shifted off Γ, lacks the crystal's symmetry. For 107 bulk crystals with that warning, the HSE06 gaps were within 0.1 eV of VASP's. Its effect on the slabs is untested.", "warnings": ["HSE06 can miss a magnet's gap by over 1 eV. It makes those of iron(III)'s and chromium(III)'s oxides too wide, and those of manganese(II)'s compounds too narrow.", "Nothing tests how far the two crystals would react in time, or whether this interface could be grown. Other faces, endings or oxygen contents can give very different values."], "substrate": {"formula": "NiO", "space_group": "Fm-3m", "lattice_lengths_A": [4.149, 4.149, 4.149], "face": "(100)", "cells_in_the_ending": 1, "outer_planes_before_relaxing": "Ni₂O₂, Ni₂O₂ at 2.1 Å", "on_the_relaxed_bare_face": "each element's outermost atom lies at a depth of 0.0 Å for O and 0.0 Å for Ni", "space_group_note": "The group is that without the spins. The cell was relaxed in a magnetic order of lower symmetry.", "hse06_gap_eV": 4.63, "r2scan_rvv10_gap_without_spin_orbit_coupling_eV": 2.4, "spin_orbit_coupling_included": false, "bare_ionisation_energy_eV": 6.06, "bare_electron_affinity_eV": 1.43}, "film": {"formula": "Ba2SnO4", "space_group": "I4/mmm", "lattice_lengths_A": [4.144, 4.144, 13.277], "face": "(001)", "cells_in_the_ending": 1, "outer_planes_before_relaxing": "BaO, SnO₂ at 2.1 Å", "on_the_relaxed_bare_face": "each element's outermost atom lies at a depth of 0.0 Å for O, 0.1 Å for Ba and 2.0 Å for Sn", "note": "The lattice lengths are the unstrained crystal's, and the bare levels the strained film's.", "hse06_gap_eV": 4.42, "r2scan_rvv10_gap_without_spin_orbit_coupling_eV": 3.47, "spin_orbit_coupling_included": true, "bare_ionisation_energy_eV": 4.86, "bare_electron_affinity_eV": 0.44}, "fit": "2 cells of Ba₂SnO₄(001) on 2 of NiO(100), with [110] along [01-1], in 34.4 Å² and 114 atoms; the film is strained by +0.2% and +0.0% in the plane and +0.1% along its normal", "values": {"valence_offset_eV": -0.86, "conduction_offset_eV": -1.06, "work_of_separation_J_per_m2": 0.99, "shortest_distance_across_A": 2.17, "interface_dipole_eV": -2.05, "alignment": "staggered (type II), with the lower conduction edge in Ba₂SnO₄ and the higher valence edge in NiO"}, "standard_errors": {}, "definitions": {"valence_offset_eV": "The film's valence edge less the substrate's.", "conduction_offset_eV": "The film's conduction edge less the substrate's.", "work_of_separation_J_per_m2": "The energy to part the interface into two relaxed slabs, with the film still strained.", "shortest_distance_across_A": "The shortest distance between an atom of the substrate and one of the film.", "interface_dipole_eV": "How far joining raises the film's levels against the substrate's, from where a common vacuum level puts them."}, "search": ["the learned potential PET-MAD, with D3's dispersion, relaxed 32 placings, and has a work of separation of 1.06 J/m² for this one", "NiO ends, before relaxing and in one cell of its face, in Ni₂O₂, Ni₂O₂ at 2.1 Å", "Ba₂SnO₄ ends, before relaxing and in one cell of its face, in BaO, SnO₂ at 2.1 Å", "the potential has no spin, and was given Mg in place of Ni"], "other_endings": [], "bonding": "shortest distance across 2.17 Å (O–Ni, the film's atom first); contacts within 1.17 times their covalent radii and 0.7 Å of both atoms' shortest: O–Ni 5.8 per nm² at 2.17 Å, Ba–Ni 5.8 per nm² at 2.81 Å", "magnetism": ["bulk NiO is antiferromagnetic, with 1.6 µB on Ni, which came lowest from 3 collinear starts in VASP's r²SCAN before it was relaxed, by 170 meV for each magnetic atom; longer and non-collinear orders weren't tried, and the real crystal's may differ", "in our DFT code's spheres, which differ from VASP's, its magnetic atoms nearest the interface have 1.5 to 1.6 µB on Ni, against 1.6 µB on Ni at the bare face; inside the slab they have 1.6 µB on Ni", "NiO's cells are counted as magnetic ones, and its slab's moments needn't cancel", "with spins started as in the bulk, the joined cell has 0.0 µB, and its parts 0.0"], "moments_of_the_structures_atoms_bohr_magnetons": [1.56, 0.06, -1.56, -0.06, 1.58, -0.03, -1.58, 0.03, 1.56, -0.0, -1.56, 0.0, 1.57, -0.0, -1.57, 0.0, 1.57, 0.0, -1.57, -0.0, 1.57, -0.0, -1.57, -0.0, 1.57, 0.0, -1.55, -0.0, 1.57, 0.06, -1.57, 0.02, 1.47, -0.05, -1.61, 0.05, 1.56, 0.06, -1.56, -0.06, 1.58, -0.03, -1.58, 0.03, 1.56, -0.0, -1.56, 0.0, 1.57, -0.0, -1.57, 0.0, 1.57, 0.0, -1.57, -0.0, 1.57, 0.0, -1.57, 0.0, 1.55, 0.0, -1.57, -0.0, 1.57, -0.02, -1.57, -0.06, 1.61, -0.05, -1.47, 0.05, -0.0, -0.0, 0.0, -0.0, 0.0, -0.0, 0.0, 0.0, 0.0, -0.0, -0.0, 0.0, -0.0, -0.0, -0.0, -0.0, 0.0, -0.0, 0.0, 0.01, 0.03, 0.0, 0.0, -0.0, 0.0, 0.0, 0.0, 0.0, -0.0, 0.0, 0.0, 0.0, 0.0, 0.0, 0.0, 0.0, 0.0, -0.0, 0.0, -0.0, -0.01, -0.03], "structure": {"cell_A": [[0.0, 5.862, 0.0], [-5.873, 0.0, 0.0], [0.0, 0.0, 50.4]], "symbols": "Ni O Ni O Ni O Ni O Ni O Ni O Ni O Ni O Ni O Ni O Ni O Ni O Ni O Ni O Ni O Ni O Ni O Ni O Ni O Ni O Ni O Ni O Ni O Ni O Ni O Ni O Ni O Ni O Ni O Ni O Ni O Ni O Ni O Ni O Ni O Ni O O Ba Sn O O Ba O O Ba Sn O O Ba O O Ba Sn O O Ba O O Ba Sn O O Ba O O Ba Sn O O Ba O O Ba Sn O O Ba O", "substrate_atoms": 72, "positions_from_the_learned_potential_A": [[-2.94, 5.84, 6.83], [-1.47, 1.44, 6.82], [-2.94, 2.91, 6.83], [-1.47, 4.37, 6.82], [-1.47, 1.44, 8.93], [-2.94, 2.91, 8.95], [-1.47, 4.37, 8.93], [-2.94, 5.84, 8.95], [-2.94, 2.91, 11.03], [-1.47, 4.37, 11.05], [-2.94, 5.84, 11.03], [-1.47, 1.44, 11.05], [-1.47, 4.37, 13.14], [-2.94, 5.84, 13.14], [-1.47, 1.44, 13.14], [-2.94, 2.91, 13.14], [-2.94, 5.84, 15.22], [-1.47, 1.45, 15.22], [-2.94, 2.91, 15.22], [-1.47, 4.38, 15.22], [-1.47, 1.45, 17.29], [-2.94, 2.92, 17.29], [-1.47, 4.38, 17.29], [-2.94, 5.85, 17.29], [-2.94, 2.92, 19.42], [-1.47, 4.38, 19.38], [-2.94, 5.85, 19.4], [-1.47, 1.45, 19.38], [-1.47, 4.38, 21.53], [-2.93, 5.85, 21.47], [-1.47, 1.45, 21.53], [-2.93, 2.92, 21.46], [-2.93, 5.85, 23.44], [-1.46, 1.45, 23.69], [-2.93, 2.92, 24.11], [-1.46, 4.38, 23.69], [-0.0, 5.84, 6.83], [-4.41, 1.44, 6.82], [-0.0, 2.91, 6.83], [-4.41, 4.37, 6.82], [-4.41, 1.44, 8.93], [-0.0, 2.91, 8.95], [-4.41, 4.37, 8.93], [-0.0, 5.84, 8.95], [-0.0, 2.91, 11.03], [-4.41, 4.37, 11.05], [-0.0, 5.84, 11.03], [-4.41, 1.44, 11.05], [-4.4, 4.37, 13.14], [-5.87, 5.84, 13.14], [-4.4, 1.44, 13.14], [-5.87, 2.91, 13.14], [-5.87, 5.84, 15.22], [-4.4, 1.45, 15.22], [-5.87, 2.91, 15.22], [-4.4, 4.38, 15.22], [-4.4, 1.45, 17.29], [-5.87, 2.92, 17.29], [-4.4, 4.38, 17.29], [-5.87, 5.85, 17.29], [-5.87, 2.92, 19.4], [-4.4, 4.38, 19.38], [-5.87, 5.85, 19.42], [-4.4, 1.45, 19.38], [-4.4, 4.38, 21.53], [-5.87, 5.85, 21.46], [-4.4, 1.45, 21.53], [-5.87, 2.92, 21.47], [-5.87, 5.85, 24.11], [-4.4, 1.45, 23.69], [-5.87, 2.92, 23.44], [-4.4, 4.38, 23.69], [-5.86, 5.85, 43.58], [-2.92, 5.85, 43.48], [-5.86, 5.85, 41.54], [-4.4, 4.39, 41.54], [-4.4, 1.46, 41.54], [-2.93, 5.85, 39.6], [-5.86, 5.86, 39.47], [-2.93, 5.85, 36.98], [-5.86, 5.85, 36.86], [-2.93, 5.85, 34.91], [-4.4, 1.46, 34.91], [-4.4, 4.39, 34.91], [-5.86, 5.85, 32.96], [-2.93, 5.85, 32.84], [-5.86, 5.85, 30.31], [-2.93, 5.85, 30.25], [-5.86, 5.85, 28.26], [-4.4, 4.39, 28.24], [-4.4, 1.45, 28.24], [-2.92, 5.85, 26.4], [-5.87, 5.85, 26.18], [-2.93, 2.92, 43.58], [-5.86, 2.92, 43.48], [-2.93, 2.92, 41.54], [-1.46, 1.46, 41.54], [-1.46, 4.39, 41.54], [-5.87, 2.92, 39.6], [-2.93, 2.92, 39.47], [-5.87, 2.92, 36.98], [-2.93, 2.92, 36.86], [-5.86, 2.92, 34.91], [-1.46, 4.39, 34.91], [-1.46, 1.46, 34.91], [-2.93, 2.92, 32.96], [-5.87, 2.92, 32.84], [-2.93, 2.92, 30.31], [-5.87, 2.93, 30.25], [-2.93, 2.92, 28.26], [-1.46, 1.45, 28.25], [-1.46, 4.38, 28.24], [-5.86, 2.92, 26.4], [-2.93, 2.92, 26.18]], "relaxed_positions_A": [[-2.94, 5.84, 6.83], [-1.47, 1.44, 6.82], [-2.94, 2.91, 6.83], [-1.47, 4.37, 6.82], [-1.47, 1.44, 8.93], [-2.94, 2.91, 8.95], [-1.47, 4.37, 8.93], [-2.94, 5.84, 8.95], [-2.94, 2.91, 11.03], [-1.47, 4.37, 11.05], [-2.94, 5.84, 11.03], [-1.47, 1.44, 11.05], [-1.47, 4.37, 13.14], [-2.94, 5.84, 13.14], [-1.47, 1.44, 13.14], [-2.94, 2.91, 13.14], [-2.94, 5.84, 15.22], [-1.47, 1.45, 15.22], [-2.94, 2.91, 15.22], [-1.47, 4.38, 15.22], [-1.47, 1.45, 17.29], [-2.94, 2.92, 17.29], [-1.47, 4.38, 17.29], [-2.94, 5.85, 17.29], [-2.94, 2.92, 19.41], [-1.47, 4.38, 19.39], [-2.94, 5.85, 19.36], [-1.47, 1.45, 19.39], [-1.47, 4.39, 21.49], [-2.93, 5.85, 21.42], [-1.47, 1.46, 21.49], [-2.93, 2.92, 21.49], [-2.93, 5.87, 23.37], [-1.47, 1.46, 23.6], [-2.93, 2.92, 23.88], [-1.47, 4.39, 23.6], [-0.0, 5.84, 6.83], [-4.41, 1.44, 6.82], [-0.0, 2.91, 6.83], [-4.41, 4.37, 6.82], [-4.41, 1.44, 8.93], [-0.0, 2.91, 8.95], [-4.41, 4.37, 8.93], [-0.0, 5.84, 8.95], [-0.0, 2.91, 11.03], [-4.41, 4.37, 11.05], [-0.0, 5.84, 11.03], [-4.41, 1.44, 11.05], [-4.4, 4.37, 13.14], [-5.87, 5.84, 13.14], [-4.4, 1.44, 13.14], [-5.87, 2.91, 13.14], [-5.87, 5.84, 15.22], [-4.4, 1.45, 15.22], [-5.87, 2.91, 15.22], [-4.4, 4.38, 15.22], [-4.4, 1.45, 17.29], [-5.87, 2.92, 17.29], [-4.4, 4.38, 17.29], [-5.87, 5.85, 17.29], [-5.87, 2.92, 19.36], [-4.4, 4.38, 19.39], [-5.87, 5.85, 19.41], [-4.4, 1.45, 19.39], [-4.4, 4.39, 21.49], [-5.87, 5.86, 21.49], [-4.4, 1.46, 21.49], [-5.87, 2.92, 21.42], [-5.87, 5.86, 23.88], [-4.4, 1.46, 23.6], [-5.87, 2.94, 23.37], [-4.4, 4.39, 23.6], [-5.86, 5.85, 43.43], [-2.92, 5.85, 43.33], [-5.86, 5.85, 41.39], [-4.4, 4.38, 41.39], [-4.4, 1.45, 41.39], [-2.93, 5.85, 39.45], [-5.86, 5.85, 39.33], [-2.93, 5.85, 36.83], [-5.86, 5.85, 36.71], [-2.93, 5.85, 34.76], [-4.4, 1.45, 34.76], [-4.4, 4.38, 34.76], [-5.86, 5.85, 32.81], [-2.93, 5.85, 32.69], [-5.87, 5.85, 30.18], [-2.93, 5.85, 30.07], [-5.87, 5.85, 28.11], [-4.4, 4.38, 28.12], [-4.4, 1.45, 28.12], [-2.93, 5.84, 26.18], [-5.87, 5.85, 26.05], [-2.93, 2.92, 43.43], [-5.86, 2.92, 43.33], [-2.93, 2.92, 41.39], [-1.46, 1.45, 41.39], [-1.46, 4.38, 41.39], [-5.87, 2.92, 39.45], [-2.93, 2.92, 39.33], [-5.87, 2.92, 36.83], [-2.93, 2.92, 36.71], [-5.86, 2.92, 34.76], [-1.46, 4.38, 34.76], [-1.46, 1.45, 34.76], [-2.93, 2.92, 32.81], [-5.87, 2.92, 32.69], [-2.93, 2.92, 30.18], [-5.87, 2.92, 30.07], [-2.93, 2.92, 28.11], [-1.46, 1.45, 28.12], [-1.46, 4.38, 28.12], [-5.86, 2.91, 26.18], [-2.93, 2.92, 26.05]], "largest_force_eV_per_A": 0.04}, "run_times": ["structure search with the learned potential PET-MAD and D3 (114 atoms): 211 s on 16 vCPUs (AMD EPYC).", "r²SCAN+rVV10 potentials and edges of a bulk crystal in our DFT code, 2 runs (4 to 7 atoms): 5 to 7 s each on 16 vCPUs (AMD EPYC).", "HSE06 band edges of a bulk crystal in our DFT code, 2 runs (4 to 7 atoms): 8 to 9 s each on 16 vCPUs (AMD EPYC, Intel Xeon).", "r²SCAN+rVV10 relaxation of a slab in our DFT code, 3 runs (42 to 114 atoms): 84 to 2,391 s each on 16 vCPUs (Intel Xeon).", "r²SCAN+rVV10 single point of a slab in our DFT code, 3 runs (42 to 114 atoms): 42 to 495 s each on 16 vCPUs (Intel Xeon)."]}